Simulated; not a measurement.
{"material": "Pm-3m LaPd₃(100) on P-42₁m BaSe₃(100)", "family": "metals on semiconductors and insulators", "design": {"substrate": "BaSe3", "film": "LaPd3", "fit": 1}, "method": "One abrupt interface between two stoichiometric slabs in vacuum, at 0 K, with the film strained to the substrate. Indices are on the axes of each space group's standard setting. Each crystal was relaxed beforehand in r²SCAN+rVV10 in VASP. The learned potential PET-MAD ranked its faces and endings, and with D3 chose the arrangement, and but for magnetic metals and some other magnets set the film's thinning and inner displacements and each slab's far face, which DFT holds as they are. r²SCAN+rVV10 in our DFT code (PAW, 480 eV, dipole correction) relaxed up to 6 Å on each side of the interface, and the same atoms of each slab alone, for up to three pairs of endings. The values are those of the pair with the highest work of separation less the cost of its two cuts, which is the potential's less what the bare slabs gain in DFT. Band edges are those of the unstrained bulk crystals in HSE06, plus any spin–orbit shift from r²SCAN in VASP, lined up by the atoms' potentials in each slab's middle, and followed to the interface along any field there.", "check_against_measurements": {"summary": "The barriers were compared with published measurements on 249 pairs, whatever face was measured and with a pair's two barriers related by its measured gap, and were 0.45 eV off for electrons and 0.53 for holes (root mean square), with the largest misses on wide gaps. Their differences between two substrates under one metal beat predicting none, though for electrons only narrowly without the gaps of over 5 eV, but those between two metals on one substrate didn't: they were 0.44 eV off against 0.38, though 70% of those measured at 0.2 eV or more had the right sign. The works were compared with those of 62 pairs, mostly from liquid drops on ceramics or glass and then raised by 28% (the median by which the solid metals' calculated surface energies exceed their liquids' measured surface tensions), and were 0.76 J/m² too high on average, most of all on nitrides, SiC and diamond, and their differences were worse than predicting none (1.04 against 0.54 J/m²). The dipole is unchecked. Where two metals' barriers were calculated to differ by 0.65 eV or more, the measured difference was typically a third of that, so a ranking of metals is the calculation's, and may not hold in real contacts. The 25 electron barriers that were calculated at 0.6 eV or less, with 1.5 eV or more for holes, were 0.5 eV too low on average. About a fifth of the library was added after this comparison: most of its magnets, ordered alloys and semimetals, every crystal of over 24 atoms, and those with Pr, Nd or a noble gas. Eleven electron barriers with those metals, seven of them Cr's, were then 0.77 eV off, or 0.43 without Cr on BN, which was 2.2 eV too low. Three more were stopped unfinished.", "properties": {"electron barrier": {"bar": "missed, with an error in a change of substrate of 0.63 eV, against a bar of 0.40 and 1.31 for predicting no change", "least_change_taken_as_resolved": "0.65 eV"}, "hole barrier": {"bar": "missed, with an error in a change of substrate of 0.80 eV, against a bar of 0.40 and 1.71 for predicting no change", "least_change_taken_as_resolved": "0.8 eV"}}, "failed": {"a barrier's change between two metals on one substrate": "an error of 0.44 eV, against a bar of 0.40 and 0.38 for predicting no change", "work of separation": "an error in a change of 1.04 J/m², against a bar of 0.45 and 0.54 for predicting no change"}}, "known_limit": "Against measurements of liquid metals on crystals with a gap, this method's works of separation did worse than predicting no change. They are those of ideal, clean faces, and can be many times the measured ones, above all on diamond, SiC and nitrides.", "warnings": ["Nothing tests how far the two crystals would react in time, or whether this interface could be grown. Other faces, endings or oxygen contents can give very different values."], "caution": "Some of these results are doubtful; see the notes after them.", "substrate": {"formula": "BaSe3", "space_group": "P-42_1m", "lattice_lengths_A": [7.308, 7.308, 4.229], "face": "(100)", "cells_in_the_ending": 1, "outer_planes_before_relaxing": "Se, BaSe at 1.4 Å, Se at 2.8 Å", "on_the_relaxed_bare_face": "each element's outermost atom lies at a depth of 0.0 Å for Se and 1.7 Å for Ba", "hse06_gap_eV": 1.86, "r2scan_rvv10_gap_without_spin_orbit_coupling_eV": 1.33, "spin_orbit_coupling_included": true, "bare_ionisation_energy_eV": 5.93, "bare_electron_affinity_eV": 4.08}, "film": {"formula": "LaPd3", "space_group": "Pm-3m", "lattice_lengths_A": [4.184, 4.184, 4.184], "face": "(100)", "cells_in_the_ending": 1, "outer_planes_before_relaxing": "LaPd, Pd₂ at 2.1 Å", "on_the_relaxed_bare_face": "each element's outermost atom lies at a depth of 0.0 Å for La and 0.4 Å for Pd", "note": "The lattice lengths are the unstrained crystal's, and the bare levels the strained film's.", "bare_work_function_eV": 3.08}, "fit": "5 cells of LaPd₃(100) on 3 of BaSe₃(100), with [010] along [001], in 92.7 Å² and 144 atoms; the film is strained by +4.8% and +1.1% in the plane and −2.6% along its normal", "values": {"electron_barrier_eV": 1.51, "hole_barrier_eV": 0.34, "work_of_separation_J_per_m2": 2.45, "shortest_distance_across_A": 2.43, "interface_dipole_eV": -2.51}, "standard_errors": {}, "definitions": {"electron_barrier_eV": "The substrate's conduction edge less the Fermi level.", "hole_barrier_eV": "The Fermi level less the substrate's valence edge.", "work_of_separation_J_per_m2": "The energy to part the interface into two relaxed slabs, with the film still strained.", "shortest_distance_across_A": "The shortest distance between an atom of the substrate and one of the film.", "interface_dipole_eV": "How far joining raises the film's levels against the substrate's, from where a common vacuum level puts them."}, "search": ["the learned potential PET-MAD, with D3's dispersion, relaxed 32 placings of 2 pairs of endings, and has a work of separation of 2.54 J/m² for this one", "BaSe₃ ends, before relaxing and in one cell of its face, in Se, BaSe at 1.4 Å, Se at 2.8 Å", "LaPd₃ ends, before relaxing and in one cell of its face, in LaPd, Pd₂ at 2.1 Å"], "other_endings": ["in the same DFT with LaPd₃ ending in Pd₂, LaPd at 2.1 Å, which ranks 0.09 J/m² behind: electron barrier 1.14 eV, hole barrier 0.72 eV, dipole −0.39 eV and work of separation 2.35 J/m², with a bare work function of 4.82 eV for LaPd₃ and Pd–Se nearest across (its joined cell's furthest atom, of Se, moved 4.40 Å; less sure, for a rearranged joined cell and the start of a reaction or of mixing)"], "bonding": "shortest distance across 2.43 Å (Pd–Se, the film's atom first); contacts within 1.17 times their covalent radii and 0.7 Å of both atoms' shortest: Pd–Se 5.4 per nm² at 2.43–2.45 Å, La–Se 11.9 per nm² at 2.95–3.21 Å", "structure": {"cell_A": [[4.229, 0.0, 0.0], [0.0, 21.923, 0.0], [0.0, 0.0, 50.4]], "symbols": "Se Ba Se Se Se Ba Se Se Se Ba Se Se Se Ba Se Se Se Ba Se Se Se Ba Se Se Se Ba Se Se Se Ba Se Se Se Ba Se Se Se Ba Se Se Se Ba Se Se Se Ba Se Se Se Ba Se Se Se Ba Se Se Se Ba Se Se Se Ba Se Se Se Ba Se Se Se Ba Se Se Se Ba Se Se Se Ba Se Se Se Ba Se Se Pd Pd La Pd Pd Pd La Pd Pd Pd La Pd Pd Pd La Pd Pd Pd La Pd Pd Pd La Pd Pd Pd La Pd Pd Pd La Pd Pd Pd La Pd Pd Pd La Pd Pd Pd La Pd Pd Pd La Pd Pd Pd La Pd Pd Pd La Pd Pd Pd La Pd", "substrate_atoms": 84, "positions_from_the_learned_potential_A": [[2.11, 2.01, 6.57], [0.02, 0.09, 8.27], [0.78, 3.45, 7.87], [2.08, 4.96, 9.27], [2.17, 1.46, 10.35], [0.02, 3.71, 11.67], [3.5, 0.04, 11.75], [2.17, 5.91, 13.09], [2.06, 2.26, 13.95], [0.0, 0.0, 15.35], [0.72, 3.65, 15.35], [2.06, 5.05, 16.75], [2.17, 1.4, 17.61], [0.0, 3.65, 19.0], [3.5, 0.0, 19.0], [2.17, 5.91, 20.4], [2.06, 2.26, 21.26], [0.0, 0.0, 22.66], [0.72, 3.65, 22.66], [2.06, 5.05, 24.05], [2.17, 1.4, 24.91], [0.02, 3.54, 26.21], [3.49, 21.87, 26.24], [2.18, 5.19, 27.98], [2.15, 2.78, 28.73], [0.12, 0.5, 29.45], [1.26, 3.6, 32.14], [2.03, 7.48, 31.92], [2.11, 9.31, 6.57], [0.02, 7.4, 8.27], [0.78, 10.76, 7.87], [2.08, 12.26, 9.27], [2.17, 8.77, 10.35], [0.02, 11.02, 11.67], [3.5, 7.35, 11.75], [2.17, 13.22, 13.09], [2.06, 9.56, 13.95], [0.0, 7.31, 15.35], [0.72, 10.96, 15.35], [2.06, 12.36, 16.75], [2.17, 8.7, 17.61], [0.0, 10.96, 19.0], [3.5, 7.31, 19.0], [2.17, 13.22, 20.4], [2.06, 9.56, 21.26], [0.0, 7.31, 22.66], [0.72, 10.96, 22.66], [2.06, 12.36, 24.05], [2.17, 8.7, 24.91], [4.22, 10.87, 26.36], [3.24, 7.11, 26.27], [2.18, 13.2, 27.81], [2.06, 9.59, 28.72], [4.2, 7.26, 29.42], [1.75, 11.06, 30.64], [1.72, 13.87, 31.91], [2.11, 16.62, 6.57], [0.02, 14.7, 8.27], [0.78, 18.07, 7.87], [2.08, 19.57, 9.27], [2.17, 16.07, 10.35], [0.02, 18.33, 11.67], [3.5, 14.66, 11.75], [2.17, 20.53, 13.09], [2.06, 16.87, 13.95], [0.0, 14.62, 15.35], [0.72, 18.27, 15.35], [2.06, 19.67, 16.75], [2.17, 16.01, 17.61], [0.0, 18.27, 19.0], [3.5, 14.62, 19.0], [2.17, 20.53, 20.4], [2.06, 16.87, 21.26], [0.0, 14.62, 22.66], [0.72, 18.27, 22.66], [2.06, 19.67, 24.05], [2.17, 16.01, 24.91], [4.21, 18.22, 26.39], [3.44, 14.51, 26.25], [2.29, 20.45, 27.79], [2.0, 17.42, 28.71], [4.11, 15.25, 29.51], [1.61, 17.5, 32.14], [2.27, 21.51, 31.8], [3.76, 3.99, 43.81], [1.65, 6.18, 43.83], [3.76, 6.19, 42.0], [1.65, 3.99, 41.87], [3.76, 4.0, 39.89], [1.65, 6.19, 39.89], [3.8, 6.26, 37.9], [1.68, 4.01, 37.9], [3.83, 4.04, 36.07], [1.75, 6.35, 35.88], [3.98, 6.01, 33.56], [1.74, 4.0, 34.52], [3.76, 21.53, 43.81], [1.65, 1.8, 43.83], [3.76, 1.8, 42.0], [1.65, 21.53, 41.87], [3.76, 21.54, 39.89], [1.65, 1.8, 39.89], [3.72, 1.79, 37.91], [1.6, 21.53, 37.91], [3.64, 21.52, 35.89], [1.54, 1.7, 35.92], [3.54, 1.81, 33.51], [1.45, 21.52, 34.15], [3.76, 17.15, 43.81], [1.65, 19.33, 43.83], [3.76, 19.34, 42.0], [1.65, 17.15, 41.87], [3.76, 17.15, 39.89], [1.65, 19.34, 39.89], [3.73, 19.36, 37.91], [1.65, 17.12, 37.9], [3.76, 17.15, 36.08], [1.6, 19.44, 35.9], [3.73, 19.34, 33.33], [1.66, 17.11, 34.56], [3.76, 12.76, 43.81], [1.65, 14.95, 43.83], [3.76, 14.96, 42.0], [1.65, 12.76, 41.87], [3.76, 12.77, 39.89], [1.65, 14.96, 39.89], [3.77, 14.88, 37.89], [1.66, 12.7, 37.88], [3.79, 12.66, 35.76], [1.67, 14.7, 35.86], [3.8, 15.1, 33.64], [1.67, 12.54, 33.98], [3.76, 8.38, 43.81], [1.65, 10.57, 43.83], [3.76, 10.57, 42.0], [1.65, 8.38, 41.87], [3.76, 8.38, 39.89], [1.65, 10.57, 39.89], [3.77, 10.57, 37.82], [1.67, 8.42, 37.87], [3.81, 8.44, 35.83], [1.66, 10.58, 35.78], [3.78, 10.5, 33.0], [1.67, 8.53, 34.11]], "relaxed_positions_A": [[2.11, 2.01, 6.57], [0.02, 0.09, 8.27], [0.78, 3.45, 7.87], [2.08, 4.96, 9.27], [2.17, 1.46, 10.35], [0.02, 3.71, 11.67], [3.5, 0.04, 11.75], [2.17, 5.91, 13.09], [2.06, 2.26, 13.95], [0.0, 0.0, 15.35], [0.72, 3.65, 15.35], [2.06, 5.05, 16.75], [2.17, 1.4, 17.61], [0.0, 3.65, 19.0], [3.5, 0.0, 19.0], [2.17, 5.91, 20.4], [2.06, 2.26, 21.26], [0.0, 0.0, 22.66], [0.72, 3.65, 22.66], [2.06, 5.05, 24.05], [2.17, 1.4, 24.91], [0.02, 3.55, 26.19], [3.52, 21.9, 26.23], [2.2, 5.28, 27.91], [2.14, 2.84, 28.76], [0.09, 0.57, 29.41], [1.34, 3.6, 32.18], [2.01, 7.46, 31.97], [2.11, 9.31, 6.57], [0.02, 7.4, 8.27], [0.78, 10.76, 7.87], [2.08, 12.26, 9.27], [2.17, 8.77, 10.35], [0.02, 11.02, 11.67], [3.5, 7.35, 11.75], [2.17, 13.22, 13.09], [2.06, 9.56, 13.95], [0.0, 7.31, 15.35], [0.72, 10.96, 15.35], [2.06, 12.36, 16.75], [2.17, 8.7, 17.61], [0.0, 10.96, 19.0], [3.5, 7.31, 19.0], [2.17, 13.22, 20.4], [2.06, 9.56, 21.26], [0.0, 7.31, 22.66], [0.72, 10.96, 22.66], [2.06, 12.36, 24.05], [2.17, 8.7, 24.91], [4.21, 10.87, 26.31], [3.29, 7.16, 26.29], [2.17, 13.21, 27.75], [2.05, 9.57, 28.75], [4.2, 7.25, 29.42], [1.67, 11.02, 30.64], [1.77, 13.84, 31.97], [2.11, 16.62, 6.57], [0.02, 14.7, 8.27], [0.78, 18.07, 7.87], [2.08, 19.57, 9.27], [2.17, 16.07, 10.35], [0.02, 18.33, 11.67], [3.5, 14.66, 11.75], [2.17, 20.53, 13.09], [2.06, 16.87, 13.95], [0.0, 14.62, 15.35], [0.72, 18.27, 15.35], [2.06, 19.67, 16.75], [2.17, 16.01, 17.61], [0.0, 18.27, 19.0], [3.5, 14.62, 19.0], [2.17, 20.53, 20.4], [2.06, 16.87, 21.26], [0.0, 14.62, 22.66], [0.72, 18.27, 22.66], [2.06, 19.67, 24.05], [2.17, 16.01, 24.91], [4.21, 18.23, 26.39], [3.47, 14.54, 26.24], [2.28, 20.52, 27.76], [2.02, 17.32, 28.71], [4.14, 15.17, 29.49], [1.66, 17.47, 32.15], [2.24, 21.5, 31.81], [3.76, 3.99, 43.81], [1.65, 6.18, 43.82], [3.77, 6.19, 41.99], [1.65, 3.99, 41.86], [3.77, 4.0, 39.88], [1.65, 6.18, 39.88], [3.8, 6.24, 37.91], [1.68, 4.01, 37.89], [3.82, 4.01, 36.07], [1.72, 6.37, 35.89], [3.99, 6.02, 33.62], [1.73, 4.0, 34.56], [3.76, 21.53, 43.81], [1.65, 1.8, 43.82], [3.77, 1.8, 41.99], [1.65, 21.53, 41.86], [3.77, 21.53, 39.88], [1.65, 1.8, 39.88], [3.74, 1.78, 37.92], [1.62, 21.53, 37.92], [3.68, 21.52, 35.87], [1.57, 1.67, 35.92], [3.57, 1.81, 33.52], [1.51, 21.53, 34.15], [3.76, 17.15, 43.81], [1.65, 19.33, 43.82], [3.77, 19.34, 41.99], [1.65, 17.14, 41.86], [3.77, 17.15, 39.88], [1.65, 19.34, 39.88], [3.75, 19.36, 37.91], [1.66, 17.12, 37.88], [3.79, 17.17, 36.07], [1.61, 19.47, 35.9], [3.77, 19.35, 33.34], [1.68, 17.16, 34.57], [3.76, 12.76, 43.81], [1.65, 14.95, 43.82], [3.77, 14.96, 41.99], [1.65, 12.76, 41.86], [3.77, 12.76, 39.88], [1.65, 14.95, 39.88], [3.78, 14.91, 37.9], [1.66, 12.73, 37.89], [3.78, 12.7, 35.8], [1.67, 14.74, 35.88], [3.84, 15.13, 33.66], [1.67, 12.58, 34.05], [3.76, 8.38, 43.81], [1.65, 10.56, 43.82], [3.77, 10.57, 41.99], [1.65, 8.38, 41.86], [3.77, 8.38, 39.88], [1.65, 10.57, 39.88], [3.77, 10.58, 37.82], [1.67, 8.42, 37.88], [3.81, 8.42, 35.84], [1.64, 10.6, 35.78], [3.72, 10.56, 32.95], [1.68, 8.55, 34.14]], "largest_force_eV_per_A": 0.056}, "notes_on_the_results": {"warnings": ["The slab of BaSe₃ carries a field, by which its levels are put 0.20 eV higher at the interface than in its middle. The values are less sure for that.", "The joined cell has rearranged, moving an atom of Se in BaSe₃ by 2.5 Å, and another search could end elsewhere.", "The crystals have begun to react or mix, and the values include that. These atoms have lost at least half of their shortest bonds to their own crystal, and are bonded to the other: 5 Se of BaSe₃ (from Se to Pd) and 1 Se of BaSe₃ (from Se to La)."]}, "run_times": ["structure search with the learned potential PET-MAD and D3 (144 atoms): 428 s on 16 vCPUs (AMD EPYC).", "r²SCAN+rVV10 potentials and edges of a bulk crystal in our DFT code (8 atoms): 6 s on 16 vCPUs (AMD EPYC).", "HSE06 band edges of a bulk crystal in our DFT code (8 atoms): 23 s on 16 vCPUs (AMD EPYC).", "r²SCAN+rVV10 relaxation of a slab in our DFT code, 5 runs (60 to 144 atoms): 54 to 1,519 s each on 16 vCPUs (AMD EPYC).", "r²SCAN+rVV10 single point of a slab in our DFT code, 2 runs (144 atoms): 239 to 816 s each on 60 vCPUs (AMD EPYC, Intel Xeon).", "r²SCAN+rVV10 single point of a slab in our DFT code, 3 runs (60 to 84 atoms): 38 to 191 s each on 16 vCPUs (AMD EPYC, Intel Xeon)."]}